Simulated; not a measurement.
{"formula": "V5S8", "space_group": "P-1", "property": "magnetic ground state among collinear orders", "method": {"name": "r²SCAN", "program": "dft", "known_error": "On metals of V to Ni other than oxides and halides in our tests, it told rightly whether a magnet has a net moment or is an antiferromagnet in 82 of 96, made strong magnets' net moments 14% too large on average, and gave moments to 13 of 22 that have no magnetic order. Its competing phases and elements may have used any of our builds. Put on one zero, their energies agreed within 0.13 meV per atom in nine of ten, but about one magnetic run in fifty ended in another state."}, "notes": ["The moments are spins alone, and a site's is that within a sphere whose radius is about 0.4 of its atom's shortest bond.", "A label such as V1 counts that element's sites, in the structure's order.", "The polarisation is averaged over about 0.1 eV.", "Moments that are too large can reverse the polarisation's sign, as they do in iron.", "In our tests r²SCAN made most magnetic metals' net moments too large, a few by over half. A weak moment can be several times too large, and even a large one may not be real.", "Without a U, r²SCAN can turn an insulating sulfide or selenide with moments into a metal, as r²SCAN did GaV₄S₈ in our tests, though most such metals had no gap in HSE06 either.", "r²SCAN's large moments on V made several metals' volumes over 5% too large in our tests."], "caution": "Some of these results are doubtful; see the notes after them.", "structure": {"cell": {"a": 8.809, "b": 8.87, "c": 10.122, "alpha": 68.02, "beta": 67.74, "gamma": 82.59}, "sites": [["V", "1a", 0, 0, 0], ["V", "1c", 0, 0.5, 0], ["V", "1d", 0.5, 0, 0], ["V", "2i", -0.0156, 0.4867, 0.6972], ["V", "2i", 0.2421, 0.7427, 0.5019], ["V", "2i", 0.2566, 0.2385, 0.1546], ["V", "2i", 0.2592, 0.2487, 0.8406], ["V", "2i", 0.2676, 0.2341, 0.5021], ["V", "2i", 0.4987, 0.014, 0.3293], ["S", "2i", 0.0423, 0.2085, 0.082], ["S", "2i", 0.0522, 0.2064, 0.7513], ["S", "2i", 0.0524, 0.2217, 0.4067], ["S", "2i", 0.1953, 0.5271, 0.4321], ["S", "2i", 0.2134, 0.5362, 0.0777], ["S", "2i", 0.2081, 0.5386, 0.7514], ["S", "2i", 0.2923, 0.954, 0.5816], ["S", "2i", 0.2928, 0.9584, 0.9168], ["S", "2i", 0.291, 0.9557, 0.2506], ["S", "2i", 0.4544, 0.2889, 0.2507], ["S", "2i", 0.4631, 0.2835, 0.5878], ["S", "2i", 0.4627, 0.2876, 0.9202]], "relaxed_in": "r²SCAN", "starting_structure": "a guess, made by putting other elements into another crystal's structure, and relaxing or resizing it with learned potentials"}, "values": {"magnetic_order": "ferrimagnetic", "kind_of_order_is_decided_in_this_method": true, "net_moment_μB_per_formula_unit": 1.74, "magnetisation_T": 0.09, "site_moments_μB": {"V1": -1.75, "V2": 1.56, "V3": -1.39, "V4": 1.28, "V5": 1.76, "V6": -1.22, "V7": -1.41, "V8": 1.43, "V9": 1.36, "S1": 0.03, "S3": -0.05, "S4": -0.08, "S5": -0.08, "S6": -0.05, "S7": -0.07, "S8": 0.04, "S10": -0.06, "S11": -0.06, "S12": 0.08}, "spin_polarisation_at_fermi_level_percent": 42, "list_of_orders": [{"order": "the ground state's order (spins opposed in none of the V1–V7 pairs at 2.92 Å, none of the V2–V4 pairs at 3.18 Å, none of the V3–V7 pairs at 3.20 Å, all of the V6–V9 pairs at 3.28 Å, all of the V1–V8 pairs at 4.41 Å, all of the V5–V7 pairs at 4.42 Å and all of the V1–V2 pairs at 4.43 Å)", "energy_meV_per_magnetic_atom": -29}, {"order": "spins opposed in all of the V1–V7 pairs at 2.92 Å, none of the V2–V4 pairs at 3.18 Å, none of the V3–V7 pairs at 3.20 Å, all of the V6–V9 pairs at 3.28 Å, none of the V1–V8 pairs at 4.41 Å, all of the V5–V7 pairs at 4.42 Å and none of the V1–V2 pairs at 4.43 Å", "energy_meV_per_magnetic_atom": -24}, {"order": "spins opposed in none of the V1–V7 pairs at 2.92 Å, none of the V2–V4 pairs at 3.18 Å, all of the V3–V7 pairs at 3.20 Å, none of the V6–V9 pairs at 3.28 Å, none of the V1–V8 pairs at 4.41 Å, none of the V5–V7 pairs at 4.42 Å and none of the V1–V2 pairs at 4.43 Å", "energy_meV_per_magnetic_atom": -2.1}, {"order": "parallel spins", "energy_meV_per_magnetic_atom": 0}]}, "ground_state": {"method": "r²SCAN", "program": "dft", "energy_above_hull_meV_per_atom": 26}, "notes_on_the_results": {"notes": ["By their coarse meshes of k-points, the list's energies can be several meV off.", "The crystal lies 26 meV per atom above another structure of this formula, in space group C2/m.", "Spins are parallel out to 3.21 Å, and opposed in all of the V6–V9 pairs at 3.28 Å and in all of the V2–V7 pairs at 3.37 Å.", "This is the lowest state found from 81 collinear starts. The list's distances and energies, per V, are from rougher runs with fewer k-points, on one structure close to the final one. With the two compared states relaxed and with the full k-points, this state lies 12.3 meV per V below parallel spins. The list leaves out further states, from +2.0 up.", "It isn't a half-metal: the minority spin has a gap of 0.10 eV, but the Fermi level lies 0.27 eV below it."]}}